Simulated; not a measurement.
{"material": "amorphous As₃₅Si₉Te₄₃.₇S₁₂.₃", "family": "chalcogenide glasses", "design": {"Ge": 0, "As": 35, "Sb": 0, "Si": 9, "Ga": 0, "chalcogens": {"Te": 78, "S": 22}}, "nominal_atomic_percent": {"As": 35, "Si": 9, "Te": 43.68, "S": 12.32}, "method": "One small cell of this glass, which a learned potential quenched from the melt. r²SCAN-D3 in the DFT code relaxed the atoms without spin, in a cell whose volume the potential had set, and HSE06 was run on the result. A gap lies between a cell's highest filled and lowest empty levels at Γ. The gap without tail states leaves about four orbitals per hundred atoms out of each band. The formation energy is from the elements' crystals, with no correction. The quench is many orders of magnitude faster than any real melt's, and the glass has no hydrogen or pores, so a deposited film may be denser or lighter. This composition may crystallise or unmix when it is really melted. In tests r²SCAN-D3 lowered the potential's resting cells by 20 to 75 meV/atom, so the potential's structures are approximate.", "check_against_measurements": "None of these values has been checked against measurements.", "atoms_in_the_cell": {"As": 28, "S": 10, "Si": 7, "Te": 35}, "shows_crystalline_order": false, "formation_energy_ev_per_atom": -0.019, "r2scan_gap_ev": 0.602, "r2scan_gap_without_tail_states_ev": 1.151, "hse06_gap_ev": 0.959, "hse06_gap_without_tail_states_ev": 1.507, "relaxation": {"converged": true, "steps": 18, "energy_change_ev": -1.896, "largest_force_left_ev_per_angstrom": 0.041}, "structure_from_the_learned_potential": {"cubic_cell_side_angstrom": 13.686, "positions_angstrom": {"As": [[5.47, 7.542, 7.864], [7.463, 7.801, 6.33], [11.65, 1.606, 4.271], [5.767, 9.61, 13.23], [13.366, 4.735, 1.752], [5.014, 7.736, 11.829], [10.398, 9.483, 7.022], [4.063, 1.956, 3.663], [4.065, 9.698, 1.334], [5.666, 10.902, 2.844], [13.01, 2.346, 0.981], [10.611, 12.997, 7.307], [5.918, 0.826, 2.402], [8.087, 8.939, 0.471], [9.005, 5.903, 11.892], [4.669, 4.685, 6.003], [2.516, 11.316, 7.143], [3.202, 9.007, 10.697], [12.949, 6.643, 7.352], [4.877, 11.597, 11.882], [5.198, 10.024, 5.151], [11.621, 0.417, 9.312], [9.045, 11.246, 8.212], [5.944, 5.11, 8.093], [3.177, 11.661, 0.024], [1.626, 7.3, 7.848], [12.112, 4.106, 12.067], [0.103, 1.149, 3.031]], "S": [[11.182, 12.291, 3.499], [9.047, 9.79, 3.922], [11.532, 9.212, 1.559], [12.686, 12.326, 0.247], [3.314, 2.656, 0.505], [0.605, 11.006, 2.73], [1.018, 5.363, 13.682], [4.296, 5.694, 1.242], [1.5, 4.433, 3.084], [0.578, 8.983, 13.432]], "Si": [[5.065, 3.9, 0.358], [7.349, 9.177, 2.745], [2.507, 4.526, 1.227], [13.235, 10.377, 0.982], [1.883, 10.246, 12.284], [10.233, 10.715, 2.419], [12.97, 12.682, 2.358]], "Te": [[2.455, 1.097, 9.067], [8.724, 11.695, 0.66], [12.933, 7.742, 4.937], [10.586, 2.261, 1.948], [6.526, 7.058, 3.944], [5.801, 4.163, 11.643], [1.184, 13.097, 5.587], [0.282, 1.525, 7.26], [7.935, 1.592, 7.967], [5.246, 1.578, 10.744], [10.516, 2.743, 8.647], [0.508, 11.499, 10.541], [12.238, 3.869, 5.471], [4.952, 12.156, 6.684], [7.09, 3.098, 1.622], [2.318, 4.838, 7.181], [6.485, 13.563, 12.593], [9.955, 13.536, 11.296], [4.522, 2.038, 6.243], [11.021, 5.94, 4.075], [1.173, 0.351, 11.386], [8.234, 2.38, 5.329], [11.425, 8.102, 8.986], [2.652, 9.469, 5.278], [13.016, 4.088, 9.591], [11.462, 6.628, 12.387], [8.367, 5.474, 7.136], [8.068, 6.118, 0.645], [3.127, 13.24, 3.316], [12.441, 11.158, 6.98], [6.81, 8.32, 9.986], [9.61, 3.295, 11.949], [7.552, 13.621, 4.236], [9.93, 10.839, 10.646], [1.549, 6.973, 10.445]]}}, "structure_relaxed_by_dft": {"cubic_cell_side_angstrom": 13.686, "positions_angstrom": {"As": [[5.473, 7.493, 7.744], [7.491, 7.687, 6.218], [11.05, 1.614, 4.057], [5.809, 9.649, 13.135], [13.214, 4.526, 1.908], [4.973, 7.912, 11.565], [10.695, 9.585, 6.884], [3.887, 2.078, 4.095], [4.226, 9.927, 1.349], [5.984, 11.029, 2.738], [13.072, 2.141, 1.132], [10.806, 12.996, 7.161], [5.549, 1.007, 2.555], [8.026, 8.738, 0.236], [9.02, 5.856, 11.574], [4.431, 4.652, 6.318], [2.759, 11.273, 7.226], [3.151, 9.363, 10.611], [12.759, 6.419, 7.452], [5.223, 11.876, 12.005], [5.602, 10.209, 5.137], [11.504, 0.47, 9.241], [9.134, 11.287, 7.901], [5.922, 5.109, 8.228], [3.393, 11.942, 0.039], [1.382, 7.38, 7.837], [12.041, 3.673, 12.047], [13.475, 1.075, 3.363]], "S": [[11.151, 11.966, 3.705], [9.138, 9.346, 3.709], [11.747, 9.046, 1.586], [12.797, 12.255, 0.526], [3.247, 2.651, 0.569], [0.667, 10.918, 2.996], [0.829, 5.161, 13.514], [4.16, 5.782, 0.897], [1.535, 4.583, 2.991], [0.978, 9.066, 13.661]], "Si": [[4.976, 3.882, 0.304], [7.348, 9.059, 2.555], [2.393, 4.588, 1.054], [13.42, 10.309, 1.171], [2.025, 10.487, 12.394], [10.348, 10.511, 2.366], [12.952, 12.55, 2.667]], "Te": [[2.682, 0.997, 9.304], [9.115, 11.511, 0.457], [12.714, 7.579, 5.057], [10.459, 2.112, 1.521], [6.313, 7.088, 3.876], [5.7, 3.958, 11.585], [1.113, 12.921, 5.771], [0.552, 1.509, 7.527], [8.362, 1.45, 7.472], [5.415, 1.228, 11.088], [10.842, 2.805, 8.243], [0.359, 11.651, 10.907], [12.255, 3.902, 4.662], [5.127, 12.263, 6.76], [6.924, 3.108, 1.672], [2.44, 4.965, 8.061], [6.864, 13.546, 13.179], [9.278, 0.155, 10.636], [4.642, 2.036, 6.598], [10.544, 6.074, 4.289], [1.146, 0.498, 11.564], [8.073, 2.764, 5.045], [11.04, 7.936, 8.86], [3.143, 9.424, 5.383], [13.303, 3.834, 9.644], [11.514, 6.217, 12.344], [8.294, 5.327, 7.064], [7.728, 6.037, 0.197], [3.034, 13.378, 3.638], [12.757, 11.096, 7.531], [6.749, 8.671, 9.757], [9.419, 3.259, 11.768], [7.567, 0.174, 3.925], [9.662, 11.118, 10.479], [1.083, 7.775, 10.403]]}}, "run_times": ["a learned potential's quench at 0.5 K/ps in LAMMPS, 4 melts to a run, 4 runs (399 to 401 atoms): 4,586 to 5,233 s each on 4 vCPUs (AMD EPYC, Intel Xeon).", "a learned potential's quench of 6 small cells in LAMMPS (80 atoms): 198 s on 4 vCPUs (AMD EPYC).", "r²SCAN-D3 relaxation, 6 runs (80 to 81 atoms): 194 to 394 s each on 16 vCPUs (Intel Xeon).", "r²SCAN-D3 single point, 6 runs (80 to 81 atoms): 9 to 21 s each on 16 vCPUs (Intel Xeon).", "HSE06 single point, 6 runs (80 to 81 atoms): 37 to 76 s each on 16 vCPUs (Intel Xeon)."]}